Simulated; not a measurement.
{"formula": "CsSeO3F", "space_group": "P2_1/c", "property": "orbital make-up of the electronic states", "method": {"name": "r²SCAN, with Löwdin's projections of the states", "program": "our DFT code", "known_error": "In our tests on 61 crystals, our DFT code and VASP agreed within 0.05 eV on a centre and 1 point on a share nine times in ten, but another choice of orbitals often changes a share by 10 to 60% of itself, and typically moves a centre by 0.1 eV, or by 0.3 for an early metal's d and 0.7 for a metal's p."}, "notes": ["Our DFT code projects the states on free atoms' orbitals, made orthogonal by Löwdin's method, and our own script averages over energy, so counts and shares are approximate.", "A shell's centre is the mean energy of the middle 80% of its filled states, over all its element's atoms, and its marks are the means around their 10% and 90% points. Its count includes its share of the bonds, so a formally empty shell has one too.", "What a shell has below the lowest energy that is counted, as in the 2s bands of N, O and F, is left out, so its count can be short.", "Energies are from the valence-band top, and states are counted down to −12 eV, or −17 for Cs 5p. A shell may have gaps between its marks, so its centre is a mean and needn't be a level. Weight in a distant band can pull a mark far out, and the centre too.", "The shares of the highest filled and the lowest empty state are means over any states that are degenerate with them. Those within 0.3 eV can differ, since a flatter band nearby can outweigh that state.", "The empty d shell of Cs isn't projected on, so the other atoms' shares take in part of that weight.", "These states are calculated without spin–orbit coupling, which would split Cs 5p and Se 4p.", "The remaining notes are on the crystal's structure and ground state.", "The gap in r²SCAN is typically 20 to 30% too narrow, by our tests."], "caution": "Some of these results are doubtful; see the notes after them.", "structure": {"cell": {"a": 8.311, "b": 8.055, "c": 8.336, "beta": 120.49}, "sites": [["Cs", "4e", 0.2393, 0.0999, 0.4912], ["Se", "4e", 0.2347, 0.5798, 0.5035], ["O", "4e", 0.0784, 0.7047, 0.4936], ["O", "4e", 0.173, 0.0277, 0.818], ["O", "4e", 0.3583, 0.0198, 0.1962], ["F", "4e", 0.4006, 0.7199, 0.506]], "relaxed_in": "r²SCAN", "starting_structure": "a guess, made by putting other elements into another crystal's structure, and relaxing or resizing it with learned potentials"}, "values": {"filled_shells": {"Cs 5p": {"electrons_per_atom": 6.0, "centre_eV": -5.0, "lower_mark_eV": -5.5, "upper_mark_eV": -4.1}, "Se 4p": {"electrons_per_atom": 1.5, "centre_eV": -4.84, "lower_mark_eV": -6.4, "upper_mark_eV": -2.0}, "O 2p": {"electrons_per_atom": 4.9, "centre_eV": -1.6, "lower_mark_eV": -5.2, "upper_mark_eV": -0.2}, "F 2p": {"electrons_per_atom": 5.5, "centre_eV": -3.8, "lower_mark_eV": -6.9, "upper_mark_eV": -2.2}}, "shares_within_0.3_eV_of_the_valence_band_top_percent": {"O 2p": 98, "the rest": 1}, "shares_within_0.3_eV_of_the_conduction_band_bottom_percent": {"O 2p": 32, "F 2p": 7, "Se 4p": 1, "the rest": 60}, "shares_of_the_highest_filled_state_percent": {"O 2p": 98, "the rest": 1}, "shares_of_the_lowest_empty_state_percent": {"O 2p": 30, "F 2p": 6, "Se 4p": 1, "the rest": 63}}, "ground_state": {"method": "r²SCAN", "program": "our DFT code", "energy_above_hull_meV_per_atom": 0, "magnetic_order": "none"}, "notes_on_the_results": {"notes": ["The highest energy at which Cs 5p holds most of the states is −4.83 eV, with no empty range between that and the next filled states.", "The rest of the states lies in shells that aren't named, such as most elements' outer s, or in no orbital, as between the atoms. At the conduction-band bottom it is so large that the named shells are a poor description. Most metals' empty p shells aren't projected on, so their neighbours' counts and shares take in part of that weight."]}, "run_times": {"this_property": ["Our DFT code, r²SCAN single point with density of states (24 atoms, 48 k-points, 448-point k-mesh for the density of states): 75 s on 16 vCPUs (Intel Xeon)."]}}